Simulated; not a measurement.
{"series": "Two layers of ZrSe₂, antiparallel", "what_changes": "the vertical field", "about": "These values are gathered from the members' own records, and the series may have further members that aren't given here. A pair of members is compared in the methods that have both. The methods disagree on it if two put it in opposite orders, each by more than any stated margin, and it's otherwise too close to tell if one is within that margin. Signs are counted likewise. A percentage is null where the mean size is within the margin. Agreement between methods doesn't show that they're right.", "quantities": [{"quantity": "the gap in the first hollow (AbC AcB), in eV", "methods_and_checks": ["Plane-wave PAW DFT in VASP, for free-standing layers with static nuclei, each in its method's own structure. Any values in HSE06 or the RPA are instead single points on the r²SCAN+rVV10 structures. Each layer's type of structure is assumed, and it may never have been made in that form. A stacking's letters are its planes' sites from the bottom, with capitals for the anions and a space between layers. A step is the electrostatic potential in the vacuum above less that below. The response to a field wasn't checked against measurements. The atoms are held."], "members": [{"member": "−2 V/nm", "note": "Its own record lists a doubt.", "r²SCAN+rVV10": 0.554, "HSE06": 0.908}, {"member": "−1 V/nm", "note": "Its own record lists a doubt.", "r²SCAN+rVV10": 0.663}, {"member": "−0.4 V/nm", "note": "Its own record lists a doubt.", "r²SCAN+rVV10": 0.726, "LDA": 0.1}, {"member": "0 V/nm", "note": "Its own record lists a doubt.", "r²SCAN+rVV10": 0.763, "LDA": 0.125, "HSE06": 1.126}, {"member": "+0.4 V/nm", "note": "Its own record lists a doubt.", "r²SCAN+rVV10": 0.793}, {"member": "+1 V/nm", "note": "Its own record lists a doubt.", "r²SCAN+rVV10": 0.765, "LDA": 0.178}, {"member": "+2 V/nm", "note": "Its own record lists a doubt.", "r²SCAN+rVV10": 0.664, "LDA": 0.169, "HSE06": 1.003}]}, {"quantity": "the energy of the bridge over the first hollow (AbC AcB), in meV per cell"}]}